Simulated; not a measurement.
{"property": "local vibrational modes of a defect", "host": "zinc-blende BAs", "formula": "BAs", "defect": "C on a site of As paired with C on a site of As", "symbol": "C_As–C_As", "charge": "0", "space_group_of_the_host": "F-43m", "series": ["Local modes of C on a site of As paired with another defect, in zinc-blende BAs", "Local modes of C_As–C_As in zinc-blende BAs, by charge", "Local modes of C_As–C_As(0) across hosts"], "method": "Every value is calculated by DFT, and not measured, in the plane-wave PAW program VASP 6.6.1, and is in the meta-GGA r²SCAN unless it's under another method's name. The cell has 64 sites, on the lattice of r²SCAN in our DFT code, with a shifted 2×2×2 k-mesh, a cutoff of 500 eV and the PAW files As_GW, B_GW and C_GW_new. Each run began with a rough one in PBEsol. The form and spin that it starts from were the lowest at this charge in HSE06, in a search of many sites, shapes and spins in our DFT code, on an earlier build, in which this charge is stable for some Fermi levels. That leaves out states whose carrier spreads into the host's bands. Such a search misses a lower form in about 4% of cases. r²SCAN relaxed that start, and moved each light atom (C#1 and C#2) by ±0.02 Å along three axes. The other force constants began as the perfect supercell's in r²SCAN, with guessed springs for new bonds. Those that a local mode needs were then calculated, by further moves along it, until at least 95% of it lay along calculated moves. That analysis is by our own code. To compare methods, r²SCAN, the screened hybrid HSE06 and the GGAs PBEsol and RPBE were each set to relax the defect in a cell of 64 sites with one k-point, and to move it there along the highest of those modes, up to three (only the highest of a degenerate set), allowing for a small change in their shape. All keep that one lattice. Each method's own would change its values. There is no dispersion term, spin–orbit coupling, temperature or zero-point expansion of the lattice.", "lab_check": "For modes of heavier atoms, r²SCAN passed a check against 45 measured lines in semiconductors, with none in an oxide. It found no mode for one. Its harmonic values of the rest were 2.0% off on average and 9% at worst, and its changes between defects in one host were 8% off, with the right sign in 269 of the 270 that were over 3%. HSE06 was about 2% off, and PBEsol and RPBE 3 to 4% too low. Over both H and heavier atoms, 45 isotope shifts were 4.6% off. Most of the measured lines were read in abstracts, reviews and tables, and no mode in a gap of the host's bands was among them.", "known_error": "No larger cell was tried in this host. In silicon, a cell of this size with this k-mesh mostly gave wavenumbers up to 3% lower than one of 216 sites, and another structure for H beside Pt or Ag. Harder PAW files at 950 eV changed 115 defects' modes by 0.5% on average and 7% at most. Moving every atom changed three defects' by at most 0.2%. A mode near a band's edge can count as local in one cell and not in another, and one can be missed if it's weakly localised, above all in a gap, or if it lies mostly on a displaced neighbour. Under 1,000 cm⁻¹ HSE06's values, which come from its forces, are now and then rough. ", "definitions": "A local mode here lies outside the perfect crystal's phonon bands (over 1% above their top, or in a gap and 2.5% clear of them), and has at least 30% of its kinetic energy on the light atoms and their neighbours. The defect's other atoms may have modes of their own, which are given apart, and only where they were calculated and lie over 2% above the bands. The point group is that of the atoms within about 3 Å of the defect, to 0.05 Å. Modes that it makes degenerate are given as one, at their mean, since the cell's shape and its k-points can split them, and can lower the point group too. Wavenumbers are harmonic unless they're called anharmonic, and are for each element's commonest isotope. Whether a mode shows in infrared absorption or Raman scattering isn't calculated. A light atom's force constants and own wavenumbers are with every other atom held, along its three principal axes, and aren't lines of a spectrum. Its quartiles are those of the wavenumbers among which its kinetic energy along that axis is shared once all atoms move. Inside the host's bands these are rough, since they rest mostly on the perfect crystal's force constants, and are no sharp lines. A small v is a vacancy.", "notes": ["In the search r²SCAN preferred a somewhat different structure, so in r²SCAN this one may be metastable.", "In r²SCAN an empty level lies only 0.17 eV above a filled one of the same spin, which can soften its modes too much.", "It may have further local modes, whose calculation didn't settle."], "structure_in_r²SCAN": {"shape": "One C lies on a 4-fold site of As, with 4 B at 1.59 to 1.81 Å. One C lies 0.50 Å from a 4-fold site of As, with 3 B at 1.62 to 1.63 Å. Those two atoms are 3.83 Å apart.", "point_group": "Cs", "atoms_Å": {"C#1": "0.000 0.000 0.000", "C#2": "2.703 2.703 0.258", "B#3": "0.762 0.762 -1.166", "B#4": "1.465 3.438 1.011", "B#5": "3.438 1.465 1.011", "B#6": "3.463 3.463 -0.963", "B#7": "-0.996 1.016 0.980", "B#8": "1.016 -0.996 0.980", "B#9": "-1.030 -1.030 -1.074"}, "largest_force_left_eV/Å": 0.006}, "electrons_in_r²SCAN": {"net_spin_μB": 0, "least_gap_within_one_spin_at_the_k_point_eV": 0.17, "energies_of_other_net_spins_above_it_unrelaxed_with_64_sites_and_one_k_point_eV": {"2 μB": 0.76}}, "top_of_the_host's_phonon_bands_in_r²SCAN": "732 cm⁻¹, from the force constants of a perfect cell of 216 sites. Those lack the long-range field of the longest longitudinal optical waves, which may lie higher, or in a gap. Without that field a gap among the optical bands can also close, and a mode in it then isn't listed.", "local_modes": [{"r²SCAN_wavenumber_cm⁻¹": 948, "degeneracy": 1, "lies": "30% above the host's phonon bands", "motion": "It mainly stretches B#3–C#1.", "shares_of_its_kinetic_energy": {"C#1": 0.55, "B#3": 0.42}, "moves_for_a_longest_of_1": {"C#1": "-0.40 -0.40 0.83", "B#3": "0.39 0.39 -0.74", "B#7": "0.03 0.07 -0.10", "B#8": "0.07 0.03 -0.10", "B#9": "0.00 0.00 -0.14"}, "changes_of_bonds_with_those_moves": {"C#1–B#3": 1.9, "C#1–B#8": -0.5, "C#1–B#7": -0.5, "C#1–B#9": 0.12}, "direction_of_C#1's_move": "20° from a ⟨111⟩ direction", "isotopes_in_r²SCAN": [{"change": "¹³C in place of ¹²C at C#1 and C#2", "wavenumber_cm⁻¹": 928, "shift_cm⁻¹": -19.9}, {"change": "¹⁰B in place of ¹¹B at B#3", "wavenumber_cm⁻¹": 968, "shift_cm⁻¹": 20.2}], "by_method_with_64_sites_and_one_k_point_cm⁻¹": {"r²SCAN": 924, "HSE06": 950, "PBEsol": 915, "RPBE": 917}, "methods'_range_as_%_of_their_mean": 3.8}, {"r²SCAN_wavenumber_cm⁻¹": 888, "degeneracy": 1, "lies": "21% above the host's phonon bands", "shares_of_its_kinetic_energy": {"C#2": 0.6, "B#6": 0.23, "B#5": 0.09, "B#4": 0.08}, "moves_for_a_longest_of_1": {"C#2": "-0.41 -0.43 0.81", "B#4": "0.29 0.00 -0.24", "B#5": "-0.01 0.31 -0.25", "B#6": "0.24 0.24 -0.54"}, "changes_of_bonds_with_those_moves": {"C#2–B#5": -0.87, "C#2–B#4": -0.83, "C#2–B#6": 1.63}, "direction_of_C#2's_move": "19° from a ⟨111⟩ direction", "isotopes_in_r²SCAN": [{"change": "¹³C in place of ¹²C at C#1 and C#2", "wavenumber_cm⁻¹": 867, "shift_cm⁻¹": -20.5}, {"change": "¹⁰B in place of ¹¹B at B#6", "wavenumber_cm⁻¹": 898, "shift_cm⁻¹": 10.8}], "by_method_with_64_sites_and_one_k_point_cm⁻¹": {"r²SCAN": 883, "HSE06": 902, "PBEsol": 892, "RPBE": 893}, "methods'_range_as_%_of_their_mean": 2.2}, {"r²SCAN_wavenumber_cm⁻¹": 877, "degeneracy": 1, "lies": "20% above the host's phonon bands", "shares_of_its_kinetic_energy": {"C#2": 0.59, "B#4": 0.19, "B#5": 0.18, "B#6": 0.02}, "moves_for_a_longest_of_1": {"C#2": "0.71 -0.70 -0.01", "B#4": "-0.49 0.27 0.16", "B#5": "-0.27 0.49 -0.16", "B#6": "-0.14 0.14 0.01"}, "changes_of_bonds_with_those_moves": {"C#2–B#5": -1.41, "C#2–B#4": 1.44}, "direction_of_C#2's_move": "1° from a ⟨110⟩ direction", "isotopes_in_r²SCAN": [{"change": "¹³C in place of ¹²C at C#1 and C#2", "wavenumber_cm⁻¹": 857, "shift_cm⁻¹": -20.2}], "by_method_with_64_sites_and_one_k_point_cm⁻¹": {"r²SCAN": 894, "HSE06": 912, "PBEsol": 905, "RPBE": 904}, "methods'_range_as_%_of_their_mean": 2.0}, {"r²SCAN_wavenumber_cm⁻¹": 752, "degeneracy": 1, "lies": "3% above the host's phonon bands, but so near them that the longest longitudinal optical waves, which the cell lacks, may reach it", "shares_of_its_kinetic_energy": {"C#1": 0.55, "B#8": 0.12, "B#7": 0.11, "B#3": 0.1, "B#9": 0.04}, "moves_for_a_longest_of_1": {"C#1": "-0.71 0.71 0.00", "B#3": "0.32 -0.32 0.00", "B#7": "0.33 -0.34 -0.01", "B#8": "0.34 -0.33 0.01", "B#9": "0.21 -0.21 0.00"}, "changes_of_bonds_with_those_moves": {"C#1–B#8": 1.22, "C#1–B#7": -1.22}, "direction_of_C#1's_move": "0° from a ⟨110⟩ direction", "isotopes_in_r²SCAN": [{"change": "¹³C in place of ¹²C at C#1 and C#2", "no_value": "It then mixes with other modes, or no longer counts as local."}]}, {"r²SCAN_wavenumber_cm⁻¹": 520, "degeneracy": 1, "lies": "in the gap between the host's phonon bands, from 324 to 615 cm⁻¹", "motion": "It mainly stretches B#9–C#1.", "shares_of_its_kinetic_energy": {"B#9": 0.71, "C#1": 0.14, "B#8": 0.03, "B#7": 0.03}, "moves_for_a_longest_of_1": {"C#1": "0.26 0.27 0.21", "B#3": "-0.07 -0.06 0.03", "B#7": "0.17 0.07 0.03", "B#8": "0.08 0.18 0.03", "B#9": "-0.50 -0.50 -0.71"}, "changes_of_bonds_with_those_moves": {"C#1–B#3": -0.19, "C#1–B#8": -0.16, "C#1–B#7": -0.17, "C#1–B#9": 1.41}, "isotopes_in_r²SCAN": [{"change": "¹³C in place of ¹²C at C#1 and C#2", "wavenumber_cm⁻¹": 517, "shift_cm⁻¹": -2.8}, {"change": "¹⁰B in place of ¹¹B at B#9", "wavenumber_cm⁻¹": 538, "shift_cm⁻¹": 18.4}]}, {"r²SCAN_wavenumber_cm⁻¹": 475, "degeneracy": 1, "lies": "in the gap between the host's phonon bands, from 324 to 615 cm⁻¹", "shares_of_its_kinetic_energy": {"B#3": 0.43, "C#1": 0.15, "B#9": 0.1, "B#7": 0.07, "B#8": 0.07, "B#6": 0.07}, "moves_for_a_longest_of_1": {"C#1": "-0.40 -0.40 -0.10", "C#2": "0.09 0.09 0.11", "B#3": "0.45 0.45 0.78", "B#6": "0.25 0.25 0.20", "B#7": "-0.28 -0.30 -0.03", "B#8": "-0.30 -0.28 -0.03", "B#9": "-0.33 -0.33 -0.14"}, "changes_of_bonds_with_those_moves": {"C#1–B#3": 0.17}, "isotopes_in_r²SCAN": [{"change": "¹³C in place of ¹²C at C#1 and C#2", "wavenumber_cm⁻¹": 472, "shift_cm⁻¹": -3.4}, {"change": "¹⁰B in place of ¹¹B at B#3", "wavenumber_cm⁻¹": 485, "shift_cm⁻¹": 9.7}]}, {"r²SCAN_wavenumber_cm⁻¹": 437, "degeneracy": 1, "lies": "in the gap between the host's phonon bands, from 324 to 615 cm⁻¹", "shares_of_its_kinetic_energy": {"C#1": 0.33, "B#7": 0.2, "B#8": 0.19, "B#3": 0.08, "B#9": 0.04}, "moves_for_a_longest_of_1": {"C#1": "-0.71 0.70 0.02", "B#3": "-0.38 0.35 0.01", "B#4": "-0.05 -0.08 -0.10", "B#5": "0.07 0.05 0.09", "B#7": "-0.57 0.54 0.24", "B#8": "-0.53 0.55 -0.22", "B#9": "-0.26 0.27 0.01"}, "direction_of_C#1's_move": "1° from a ⟨110⟩ direction", "isotopes_in_r²SCAN": [{"change": "¹³C in place of ¹²C at C#1 and C#2", "wavenumber_cm⁻¹": 431, "shift_cm⁻¹": -6.0}]}, {"r²SCAN_wavenumber_cm⁻¹": 421, "degeneracy": 1, "lies": "in the gap between the host's phonon bands, from 324 to 615 cm⁻¹", "shares_of_its_kinetic_energy": {"C#1": 0.3, "B#3": 0.2, "B#8": 0.11, "B#7": 0.1, "C#2": 0.04, "B#6": 0.03, "B#9": 0.02}, "moves_for_a_longest_of_1": {"C#1": "-0.01 -0.04 1.00", "C#2": "-0.03 -0.03 0.38", "B#3": "-0.41 -0.43 0.60", "B#4": "-0.09 -0.02 0.20", "B#5": "-0.02 -0.10 0.20", "B#6": "-0.08 -0.09 0.29", "B#7": "-0.15 0.09 0.58", "B#8": "0.11 -0.18 0.60", "B#9": "0.08 0.07 0.25"}, "changes_of_bonds_with_those_moves": {"C#1–B#9": 0.34}, "direction_of_C#1's_move": "2° from a ⟨100⟩ direction", "isotopes_in_r²SCAN": [{"change": "¹³C in place of ¹²C at C#1 and C#2", "wavenumber_cm⁻¹": 415, "shift_cm⁻¹": -6.0}]}, {"r²SCAN_wavenumber_cm⁻¹": 408, "degeneracy": 1, "lies": "in the gap between the host's phonon bands, from 324 to 615 cm⁻¹", "shares_of_its_kinetic_energy": {"C#2": 0.34, "B#4": 0.13, "B#5": 0.12, "B#6": 0.11, "C#1": 0.07, "B#3": 0.06}, "moves_for_a_longest_of_1": {"C#1": "0.30 0.32 -0.16", "C#2": "0.31 0.32 0.89", "B#3": "0.27 0.29 -0.15", "B#4": "0.07 0.24 0.59", "B#5": "0.23 0.08 0.58", "B#6": "0.10 0.10 0.57", "B#7": "0.17 0.11 -0.14", "B#8": "0.09 0.18 -0.15", "B#9": "0.13 0.13 -0.08"}, "changes_of_bonds_with_those_moves": {"C#1–B#9": 0.16}, "direction_of_C#2's_move": "27° from a ⟨100⟩ direction", "isotopes_in_r²SCAN": [{"change": "¹³C in place of ¹²C at C#1 and C#2", "wavenumber_cm⁻¹": 401, "shift_cm⁻¹": -6.1}]}, {"r²SCAN_wavenumber_cm⁻¹": 406, "degeneracy": 1, "lies": "in the gap between the host's phonon bands, from 324 to 615 cm⁻¹", "shares_of_its_kinetic_energy": {"C#2": 0.34, "B#6": 0.23, "B#5": 0.13, "B#4": 0.09, "C#1": 0.04}, "moves_for_a_longest_of_1": {"C#1": "0.16 0.17 0.27", "C#2": "0.53 0.80 -0.28", "B#3": "-0.02 -0.02 0.09", "B#4": "0.31 0.39 -0.22", "B#5": "0.18 0.56 -0.27", "B#6": "0.45 0.61 -0.41", "B#7": "0.01 0.09 0.13", "B#8": "0.08 0.02 0.14", "B#9": "0.10 0.10 0.07"}, "changes_of_bonds_with_those_moves": {"C#1–B#9": 0.19}, "direction_of_C#2's_move": "20° from a ⟨110⟩ direction", "isotopes_in_r²SCAN": [{"change": "¹³C in place of ¹²C at C#1 and C#2", "wavenumber_cm⁻¹": 399, "shift_cm⁻¹": -7.2}]}, {"r²SCAN_wavenumber_cm⁻¹": 403, "degeneracy": 1, "lies": "in the gap between the host's phonon bands, from 324 to 615 cm⁻¹", "shares_of_its_kinetic_energy": {"C#2": 0.32, "B#4": 0.23, "B#5": 0.19, "B#6": 0.09}, "moves_for_a_longest_of_1": {"C#1": "0.06 0.02 0.05", "C#2": "0.83 -0.55 -0.05", "B#4": "0.75 -0.48 -0.16", "B#5": "0.59 -0.56 0.07", "B#6": "0.50 -0.26 -0.08", "B#7": "0.01 -0.03 0.05", "B#8": "0.06 0.00 0.01"}, "direction_of_C#2's_move": "12° from a ⟨110⟩ direction", "isotopes_in_r²SCAN": [{"change": "¹³C in place of ¹²C at C#1 and C#2", "wavenumber_cm⁻¹": 397, "shift_cm⁻¹": -5.4}]}, {"r²SCAN_wavenumber_cm⁻¹": 370, "degeneracy": 1, "lies": "in the gap between the host's phonon bands, from 324 to 615 cm⁻¹", "shares_of_its_kinetic_energy": {"B#3": 0.45, "C#1": 0.21, "C#2": 0.06, "B#9": 0.05, "B#7": 0.02}, "moves_for_a_longest_of_1": {"C#1": "0.43 0.43 0.24", "C#2": "-0.19 -0.18 -0.24", "B#3": "0.64 0.64 0.43", "B#4": "-0.08 -0.10 -0.12", "B#5": "-0.11 -0.07 -0.13", "B#6": "-0.06 -0.05 -0.09", "B#7": "0.11 0.13 0.11", "B#8": "0.13 0.11 0.11", "B#9": "0.22 0.23 0.07"}, "changes_of_bonds_with_those_moves": {"C#1–B#9": 0.33}, "direction_of_C#1's_move": "14° from a ⟨111⟩ direction", "isotopes_in_r²SCAN": [{"change": "¹³C in place of ¹²C at C#1 and C#2", "wavenumber_cm⁻¹": 366, "shift_cm⁻¹": -4.2}, {"change": "¹⁰B in place of ¹¹B at B#3", "wavenumber_cm⁻¹": 377, "shift_cm⁻¹": 7.2}]}], "light_atoms_in_r²SCAN": [{"atom": "C#1", "neighbours_Å": {"B#3": 1.588, "B#8": 1.727, "B#7": 1.727, "B#9": 1.81}, "principal_axes": [{"axis": "-0.40 -0.40 0.82", "force_constant_eV/Å²": 26.1, "own_wavenumber_cm⁻¹": 769, "quartiles_cm⁻¹": [420, 950, 950]}, {"axis": "-0.71 0.71 0.00", "force_constant_eV/Å²": 18.0, "own_wavenumber_cm⁻¹": 639, "quartiles_cm⁻¹": [440, 750, 750]}, {"axis": "0.58 0.58 0.57", "force_constant_eV/Å²": 11.4, "own_wavenumber_cm⁻¹": 509, "quartiles_cm⁻¹": [370, 480, 630]}]}, {"atom": "C#2", "neighbours_Å": {"B#5": 1.625, "B#4": 1.625, "B#6": 1.626}, "principal_axes": [{"axis": "0.41 0.41 -0.81", "force_constant_eV/Å²": 23.8, "own_wavenumber_cm⁻¹": 734, "quartiles_cm⁻¹": [410, 890, 890]}, {"axis": "0.71 -0.71 0.00", "force_constant_eV/Å²": 23.2, "own_wavenumber_cm⁻¹": 725, "quartiles_cm⁻¹": [400, 880, 880]}, {"axis": "-0.57 -0.57 -0.58", "force_constant_eV/Å²": 12.8, "own_wavenumber_cm⁻¹": 538, "quartiles_cm⁻¹": [410, 410, 670]}]}], "bonds_by_method_with_64_sites_and_one_k_point_Å": {"C#1–B#3": {"r²SCAN": 1.599, "HSE06": 1.595, "PBEsol": 1.604, "RPBE": 1.605}, "mean from C#2 to B#5, B#4 and B#6": {"r²SCAN": 1.624, "HSE06": 1.626, "PBEsol": 1.622, "RPBE": 1.625}}, "host_crystal": {"primitive_cell_Å": ["2.3922 -2.3922 0.0000", "-2.3922 0.0000 -2.3922", "2.3922 2.3922 0.0000"], "supercell_matrices": {"64 sites": [[-2, 0, 2], [-2, 0, -2], [-2, -4, -2]]}}, "run_times": ["r²SCAN relaxation, force constants and local modes, in VASP, in the small cell, on a 2×2×2 k-mesh (64 atoms): 3,162 s on 32 vCPUs (AMD EPYC).", "r²SCAN relaxation and displacements, in VASP, in the small cell (64 atoms): 433 s on 16 vCPUs (AMD EPYC).", "HSE06 relaxation and displacements, in VASP, in the small cell (64 atoms): 421 s on 32 vCPUs (Intel Xeon).", "PBEsol relaxation and displacements, in VASP, in the small cell (64 atoms): 118 s on 16 vCPUs (Intel Xeon).", "RPBE relaxation and displacements, in VASP, in the small cell (64 atoms): 122 s on 16 vCPUs (Intel Xeon).", "r²SCAN single point at another spin, in VASP, in the small cell (64 atoms): 51 s on 16 vCPUs (AMD EPYC)."]}